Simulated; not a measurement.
{"formula": "PbCr3S5", "space_group": "C2/m", "property": "Bader charges", "method": {"name": "r²SCAN, with Bader's analysis of the density", "program": "our DFT code", "known_error": "In our tests on over 100 crystals, our DFT code's and VASP's mean charges of an element differed by 0.01 e in the median, and by about 0.3 e at most, in perchlorates, where our DFT code's match a calculation with all the electrons."}, "notes": ["Sites are numbered by element in the order of the structure's list, and are given only where an element's atoms differ by 0.05 e or more.", "A Bader charge is not an oxidation state: in a salt it's usually smaller, and in an alloy it also counts how the atoms share the space.", "Our own script averages the atoms' charges, and gives any maximum of the density on a bond between two like atoms of a non-metal or metalloid to those atoms.", "Electrons between the atoms, as in an electride, count as an atom's unless the density has a maximum there.", "The values leave out spin–orbit coupling.", "The remaining notes are on the crystal's structure and ground state.", "Without a U, r²SCAN can turn an insulating sulfide or selenide with moments into a metal, as r²SCAN did GaV₄S₈ in our tests, though most such metals had no gap in HSE06 either.", "r²SCAN can give a metal moments that are too large, or that the real one lacks, and can choose the wrong order.", "r²SCAN's large moments on Cr made several metals' volumes over 5% too large in our tests."], "structure": {"cell": {"a": 19.611, "b": 3.477, "c": 11.964, "beta": 120.97}, "sites": [["Pb", "4i", 0.2607, 0, 0.1658], ["Cr", "2a", 0, 0, 0], ["Cr", "2c", 0, 0, 0.5], ["Cr", "4i", 0.337, 0, 0.6142], ["Cr", "4i", 0.4905, 0, 0.23], ["S", "4i", 0.0769, 0, 0.3935], ["S", "4i", 0.0867, 0, 0.9108], ["S", "4i", 0.2442, 0, 0.3818], ["S", "4i", 0.424, 0, 0.35], ["S", "4i", 0.4202, 0, 0.8511]], "relaxed_in": "r²SCAN", "starting_structure": "a guess, made by putting other elements into another crystal's structure, and relaxing or resizing it with learned potentials"}, "values": {"mean_charges_e": {"Pb": 0.7, "Cr": 1.39, "S": -0.97}, "charges_of_unlike_sites_e": {"S1": -1.04, "S2": -0.96, "S3": -0.92, "S4": -0.95, "S5": -1.0}, "mean_basin_volumes_Å3": {"Pb": 31.2, "Cr": 9.6, "S": 23.0}}, "ground_state": {"method": "r²SCAN", "program": "our DFT code", "energy_above_hull_meV_per_atom": 8, "magnetic_order": "ferrimagnetic"}, "run_times": {"this_property": ["Our DFT code, r²SCAN single point with Bader charges (18 atoms, 300 k-points, spin-polarised): 1.8 min on 16 vCPUs (Intel Xeon)."]}}